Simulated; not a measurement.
{"series": "Adsorption of the methylchlorosilanes on hydroxylated monoclinic ZrO₂(-111), with 4.5 bridging OH per nm², beyond DFT", "what_changes": "the number of Cl", "about": "These values are gathered from the members' own records, and the series may have further members that aren't given here. A pair of members is compared in the methods that have both. The methods disagree on it if two put it in opposite orders, each by more than any stated margin, and it's otherwise too close to tell if one is within that margin. Signs are counted likewise. A percentage is null where the mean size is within the margin. Agreement between methods doesn't show that they're right.", "quantities": [{"quantity": "adsorption energy, in eV", "methods_and_checks": ["Plane-wave PAW DFT, with one adsorbate in a periodic slab's cell. A learned potential proposed the poses, r²SCAN+rVV10 relaxed the best, and the other functionals took its lowest structure, which they relaxed again on metals and left as it was elsewhere, so another form may be lower in them. Each value is for the lowest structure found in which the adsorbate stays whole, counted from the clean slab and the free adsorbate, and is negative for binding. A member that reacted in every start, or in effect in its lowest structure, is missing. Reactions weren't searched for and no barrier was calculated, so a member with no remark on a lower product may be only metastable too. Members can also differ in their cell, as each one's coverage shows, and unlike surfaces in their slab's thickness and in how fully they're ended. The methods beyond DFT are single points on r²SCAN+rVV10's structures. The RPA takes the whole slab and PBEsol's orbitals, and rSE adds renormalised single excitations. A CCSD(T)-corrected value is RPA+rSE's on the slab, or failing that r²SCAN+rVV10's, plus CCSD(T)'s difference from it on a capped cluster."], "members": [{"member": "SiMe3Cl", "note": "0.8 per nm²; Cl bonded to the surface's Zr at 3.04 Å; the search also met a lower product of a reaction, at -1.93 eV in r²SCAN+rVV10; in r²SCAN+rVV10 its class is unchecked against measurements; in RPA+rSE its class is unchecked against measurements", "RPA+rSE": -0.68, "RPA": -0.51, "r²SCAN+rVV10": -0.68, "rev-vdW-DF2": -0.56, "RPBE-D3": -0.59, "HSE06-D3": -0.83, "ωB97M-V": -0.74}, {"member": "SiCl4", "note": "0.8 per nm²; Cl bonded to the surface's Zr at 2.67 Å, hydrogen-bonded, with 1 Si–Cl bond much stretched, with 1 Zr–O bond of the slab opened; in r²SCAN+rVV10 its class is unchecked against measurements; its own record has a doubt; in RPA+rSE its class is unchecked against measurements", "RPA+rSE": -2.01, "RPA": -1.91, "r²SCAN+rVV10": -2.27, "rev-vdW-DF2": -1.88, "RPBE-D3": -1.59, "HSE06-D3": -2.68, "ωB97M-V": -2.42}], "agreement": {"margin": 0.05, "all methods": {"on_each_member's_sign": {"agree": 2, "disagree": 0}, "on_each_pair's_order": {"agree": 1, "disagree": 0}}, "RPA against RPA+rSE": {"on_each_member's_sign": {"agree": 2, "disagree": 0}, "on_each_pair's_order": {"agree": 1, "disagree": 0}, "mean_difference": 0.135, "mean_absolute_difference_as_percent_of_the_mean_size": 10.0, "mean_absolute_difference_in_changes_between_members_as_percent_of_their_mean_size": 5.3}, "r²SCAN+rVV10 against RPA+rSE": {"on_each_member's_sign": {"agree": 2, "disagree": 0}, "on_each_pair's_order": {"agree": 1, "disagree": 0}, "mean_difference": -0.13, "mean_absolute_difference_as_percent_of_the_mean_size": 9.7, "mean_absolute_difference_in_changes_between_members_as_percent_of_their_mean_size": 19.5}, "rev-vdW-DF2 against RPA+rSE": {"on_each_member's_sign": {"agree": 2, "disagree": 0}, "on_each_pair's_order": {"agree": 1, "disagree": 0}, "mean_difference": 0.125, "mean_absolute_difference_as_percent_of_the_mean_size": 9.3, "mean_absolute_difference_in_changes_between_members_as_percent_of_their_mean_size": 0.8}, "RPBE-D3 against RPA+rSE": {"on_each_member's_sign": {"agree": 2, "disagree": 0}, "on_each_pair's_order": {"agree": 1, "disagree": 0}, "mean_difference": 0.255, "mean_absolute_difference_as_percent_of_the_mean_size": 19.0, "mean_absolute_difference_in_changes_between_members_as_percent_of_their_mean_size": 24.8}, "HSE06-D3 against RPA+rSE": {"on_each_member's_sign": {"agree": 2, "disagree": 0}, "on_each_pair's_order": {"agree": 1, "disagree": 0}, "mean_difference": -0.41, "mean_absolute_difference_as_percent_of_the_mean_size": 30.5, "mean_absolute_difference_in_changes_between_members_as_percent_of_their_mean_size": 39.1}, "ωB97M-V against RPA+rSE": {"on_each_member's_sign": {"agree": 2, "disagree": 0}, "on_each_pair's_order": {"agree": 1, "disagree": 0}, "mean_difference": -0.235, "mean_absolute_difference_as_percent_of_the_mean_size": 17.5, "mean_absolute_difference_in_changes_between_members_as_percent_of_their_mean_size": 26.3}}}]}